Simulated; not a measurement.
{"series": "Adsorption of CoCp(CO)2 on bare oxides", "what_changes": "the oxide", "about": "These values are gathered from the members' own records, and the series may have further members that aren't given here. A pair of members is compared in the methods that have both. The methods disagree on it if two put it in opposite orders, each by more than any stated margin, and it's otherwise too close to tell if one is within that margin. Signs are counted likewise. A percentage is null where the mean size is within the margin. Agreement between methods doesn't show that they're right.", "quantities": [{"quantity": "adsorption energy, in eV", "methods_and_checks": ["Plane-wave PAW DFT, with one adsorbate in a periodic slab's cell. A learned potential proposed the poses, r²SCAN+rVV10 relaxed the best, and the other functionals took its lowest structure, which they relaxed again on metals and left as it was elsewhere, so another form may be lower in them. Each value is for the lowest structure found in which the adsorbate stays whole, counted from the clean slab and the free adsorbate, and is negative for binding. A member that reacted in every start, or in effect in its lowest structure, is missing. Reactions weren't searched for and no barrier was calculated, so a member with no remark on a lower product may be only metastable too. Members can also differ in their cell, as each one's coverage shows, and unlike surfaces in their slab's thickness and in how fully they're ended."], "members": [{"member": "bare MgO(100)", "note": "0.7 per nm²; O bonded to the surface's Mg at 2.46 Å; its class is unchecked against measurements", "r²SCAN+rVV10": -0.79, "rev-vdW-DF2": -0.57, "RPBE-D3": -0.72, "HSE06-D3": -0.95, "ωB97M-V": -0.76}, {"member": "bare α-Al₂O₃(0001)", "note": "0.7 per nm²; O bonded to the surface's Al at 2.00 Å; its class is unchecked against measurements", "r²SCAN+rVV10": -1.69, "rev-vdW-DF2": -1.38, "RPBE-D3": -1.31, "HSE06-D3": -1.68, "ωB97M-V": -1.46}, {"member": "bare α-quartz SiO₂(0001), closed by siloxane bridges", "note": "0.7 per nm²; no bond to the surface; its class is unchecked against measurements", "r²SCAN+rVV10": -0.51, "rev-vdW-DF2": -0.44, "RPBE-D3": -0.51, "HSE06-D3": -0.6, "ωB97M-V": -0.56}, {"member": "bare anatase TiO₂(101)", "note": "0.9 per nm²; O bonded to the surface's Ti at 2.39 Å; its class is unchecked against measurements", "r²SCAN+rVV10": -1.0, "rev-vdW-DF2": -0.77, "RPBE-D3": -0.8, "HSE06-D3": -1.06, "ωB97M-V": -1.0}, {"member": "bare Cu₂O(111)", "note": "0.8 per nm²; O bonded to the surface's Cu at 1.84 Å, with 1 Cu–O bond of the slab opened; counted from a metastable form of the clean slab; its class is unchecked against measurements", "r²SCAN+rVV10": -1.85, "rev-vdW-DF2": -1.41, "RPBE-D3": -1.45, "HSE06-D3": -1.84, "ωB97M-V": -1.61}, {"member": "bare wurtzite ZnO(10-10)", "note": "0.7 per nm²; Co bonded to the surface's Zn at 2.41 Å; its class is unchecked against measurements", "r²SCAN+rVV10": -2.04, "rev-vdW-DF2": -1.69, "RPBE-D3": -1.59, "HSE06-D3": -1.98, "ωB97M-V": -1.92}, {"member": "bare β-Ga₂O₃(010)", "note": "0.7 per nm²; C bonded to the surface's O at 1.29 Å, with 2 Ga–O bonds of the slab opened; counted from a metastable form of the clean slab; its class is unchecked against measurements", "r²SCAN+rVV10": -2.69, "rev-vdW-DF2": -2.34, "RPBE-D3": -2.05, "HSE06-D3": -2.69, "ωB97M-V": -2.6}, {"member": "bare bixbyite Y₂O₃(111)", "note": "0.5 per nm²; Co bonded to the surface's Y at 2.95 Å; its class is unchecked against measurements", "r²SCAN+rVV10": -2.02, "rev-vdW-DF2": -1.66, "RPBE-D3": -1.36, "HSE06-D3": -2.18, "ωB97M-V": -1.98}, {"member": "bare monoclinic ZrO₂(-111)", "note": "0.8 per nm²; O bonded to the surface's Zr at 2.15 Å; its class is unchecked against measurements", "r²SCAN+rVV10": -1.53, "rev-vdW-DF2": -1.13, "RPBE-D3": -0.65, "HSE06-D3": -1.54, "ωB97M-V": -1.44}, {"member": "bare bixbyite In₂O₃(111)", "note": "0.6 per nm²; O partly bonded to the surface's In at 2.53 Å; its class is unchecked against measurements", "r²SCAN+rVV10": -1.31, "rev-vdW-DF2": -0.98, "RPBE-D3": -0.95, "HSE06-D3": -1.23, "ωB97M-V": -1.19}, {"member": "bare rutile SnO₂(110)", "note": "0.8 per nm²; C bonded to the surface's O at 1.42 Å; its class is unchecked against measurements", "r²SCAN+rVV10": -1.8, "rev-vdW-DF2": -1.47, "RPBE-D3": -1.17, "HSE06-D3": -1.72, "ωB97M-V": -1.64}, {"member": "bare hexagonal La₂O₃(0001)", "note": "0.8 per nm²; O bonded to the surface's La at 2.50 Å; its class is unchecked against measurements", "r²SCAN+rVV10": -1.15, "rev-vdW-DF2": -0.83, "RPBE-D3": -0.46, "HSE06-D3": -1.36, "ωB97M-V": -0.99}, {"member": "bare monoclinic HfO₂(-111)", "note": "0.8 per nm²; O bonded to the surface's Hf at 2.13 Å; its class is unchecked against measurements", "r²SCAN+rVV10": -1.62, "rev-vdW-DF2": -1.16, "RPBE-D3": -0.67, "HSE06-D3": -1.57, "ωB97M-V": -1.5}], "agreement": {"margin": 0.05, "all methods": {"on_each_member's_sign": {"agree": 13, "disagree": 0}, "on_each_pair's_order": {"agree": 59, "disagree": 12, "too_close_to_tell": 7}}, "rev-vdW-DF2 against r²SCAN+rVV10": {"on_each_member's_sign": {"agree": 13, "disagree": 0}, "on_each_pair's_order": {"agree": 74, "disagree": 0, "too_close_to_tell": 4}, "mean_difference": 0.321, "mean_absolute_difference_as_percent_of_the_mean_size": 20.9, "mean_absolute_difference_in_changes_between_members_as_percent_of_their_mean_size": 16.3}, "RPBE-D3 against r²SCAN+rVV10": {"on_each_member's_sign": {"agree": 13, "disagree": 0}, "on_each_pair's_order": {"agree": 63, "disagree": 9, "too_close_to_tell": 6}, "mean_difference": 0.485, "mean_absolute_difference_as_percent_of_the_mean_size": 31.6, "mean_absolute_difference_in_changes_between_members_as_percent_of_their_mean_size": 50.1}, "HSE06-D3 against r²SCAN+rVV10": {"on_each_member's_sign": {"agree": 13, "disagree": 0}, "on_each_pair's_order": {"agree": 73, "disagree": 1, "too_close_to_tell": 4}, "mean_difference": -0.0308, "mean_absolute_difference_as_percent_of_the_mean_size": 4.9, "mean_absolute_difference_in_changes_between_members_as_percent_of_their_mean_size": 16.5}, "ωB97M-V against r²SCAN+rVV10": {"on_each_member's_sign": {"agree": 13, "disagree": 0}, "on_each_pair's_order": {"agree": 73, "disagree": 0, "too_close_to_tell": 5}, "mean_difference": 0.104, "mean_absolute_difference_as_percent_of_the_mean_size": 7.3, "mean_absolute_difference_in_changes_between_members_as_percent_of_their_mean_size": 14.5}}}]}